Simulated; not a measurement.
{"material": "F-43m GaN(110) on Pm-3m SrTiO₃(110)", "family": "junctions of semiconductors and insulators", "design": {"substrate": "SrTiO3", "film": "GaN F-43m", "fit": 1}, "method": "One abrupt interface between two stoichiometric slabs in vacuum, at 0 K, with the film strained to the substrate. Indices are on the axes of each space group's standard setting. Each crystal was relaxed beforehand in r²SCAN+rVV10 in VASP. The learned potential PET-MAD ranked its faces and endings, and with D3 chose the arrangement, and but for magnetic metals and some other magnets set the film's thinning and inner displacements and each slab's far face, which DFT holds as they are. r²SCAN+rVV10 in our DFT code (PAW, 480 eV, dipole correction) relaxed up to 6 Å on each side of the interface, and the same atoms of each slab alone, for up to three pairs of endings. The values are those of the pair with the highest work of separation less the cost of its two cuts, which is the potential's less what the bare slabs gain in DFT. Band edges are those of the unstrained bulk crystals in HSE06, plus any spin–orbit shift from r²SCAN in VASP, lined up by the atoms' potentials in each slab's middle, and followed to the interface along any field there.", "check_against_measurements": {"summary": "The valence offsets were compared with published measurements on 103 pairs, whatever face was measured, and the conduction offsets on 40, many of them derived from measured gaps. They were 0.91 and 0.93 eV off (root mean square). Half of the valence offsets were within 0.38 eV, but 19 missed by over 1 eV, and the worst by 3.9 eV. Sorted afterwards, those with a face that is said to be made neutral by a partly filled plane, or with a warning of a field, did no better than predicting no change, and those with a gap of over 6 eV were about 1.2 eV off. The work and the dipole are unchecked. About a fifth of the library was added after this comparison: most of its magnets, ordered alloys and semimetals, every crystal of over 24 atoms, and those with Pr, Nd or a noble gas.", "properties": {"valence offset": {"bar": "missed, with a mean error in a change of 0.92 eV, against a bar of 0.35 and 1.76 for predicting no change", "least_change_taken_as_resolved": "0.95 eV"}, "conduction offset": {"bar": "missed, with a mean error in a change of 0.70 eV, against a bar of 0.35 and 1.42 for predicting no change", "least_change_taken_as_resolved": "0.95 eV"}}}, "known_limit": "Our DFT code often warns that a k-mesh, which is shifted off Γ, lacks the crystal's symmetry. For 107 bulk crystals with that warning, the HSE06 gaps were within 0.1 eV of VASP's. Its effect on the slabs is untested.", "warnings": ["Nothing tests how far the two crystals would react in time, or whether this interface could be grown. Other faces, endings or oxygen contents can give very different values."], "caution": "Some of these results are doubtful; see the notes after them.", "substrate": {"formula": "SrTiO3", "space_group": "Pm-3m", "lattice_lengths_A": [3.902, 3.902, 3.902], "face": "(110)", "cells_in_the_ending": 1, "outer_planes_before_relaxing": "O, SrTiO at 1.4 Å, O₂ at 2.8 Å (the cut goes through a plane of O₂, and leaves it partly filled, with O)", "on_the_relaxed_bare_face": "each element's outermost atom lies at a depth of 0.0 Å for O, 1.0 Å for Ti and 1.0 Å for Sr", "hse06_gap_eV": 3.34, "r2scan_rvv10_gap_without_spin_orbit_coupling_eV": 2.27, "spin_orbit_coupling_included": true, "bare_ionisation_energy_eV": 7.16, "bare_electron_affinity_eV": 3.82}, "film": {"formula": "GaN", "space_group": "F-43m", "lattice_lengths_A": [4.497, 4.497, 4.497], "face": "(110)", "cells_in_the_ending": 1, "outer_planes_before_relaxing": "GaN, GaN at 1.6 Å", "on_the_relaxed_bare_face": "each element's outermost atom lies at a depth of 0.0 Å for N and 0.2 Å for Ga", "note": "The lattice lengths are the unstrained crystal's, and the bare levels the strained film's.", "hse06_gap_eV": 3.0, "r2scan_rvv10_gap_without_spin_orbit_coupling_eV": 2.14, "spin_orbit_coupling_included": true, "bare_ionisation_energy_eV": 6.66, "bare_electron_affinity_eV": 3.66}, "fit": "3 cells of GaN(110) on 2 of SrTiO₃(110), with [1-1-2] along [1-10], in 43.1 Å² and 142 atoms; the film is strained by +0.2% and +0.2% in the plane and +0.0% along its normal", "values": {"valence_offset_eV": 1.37, "conduction_offset_eV": 1.03, "work_of_separation_J_per_m2": 1.52, "shortest_distance_across_A": 1.85, "interface_dipole_eV": 0.87, "alignment": "staggered (type II), with the lower conduction edge in SrTiO₃ and the higher valence edge in GaN"}, "standard_errors": {}, "definitions": {"valence_offset_eV": "The film's valence edge less the substrate's.", "conduction_offset_eV": "The film's conduction edge less the substrate's.", "work_of_separation_J_per_m2": "The energy to part the interface into two relaxed slabs, with the film still strained.", "shortest_distance_across_A": "The shortest distance between an atom of the substrate and one of the film.", "interface_dipole_eV": "How far joining raises the film's levels against the substrate's, from where a common vacuum level puts them."}, "search": ["the learned potential PET-MAD, with D3's dispersion, relaxed 32 placings, and has a work of separation of 1.50 J/m² for this one", "SrTiO₃ ends, before relaxing and in one cell of its face, in O, SrTiO at 1.4 Å, O₂ at 2.8 Å (the cut goes through a plane of O₂, and leaves it partly filled, with O)", "GaN ends, before relaxing and in one cell of its face, in GaN, GaN at 1.6 Å"], "other_endings": [], "bonding": "shortest distance across 1.85 Å (Ga–O, the film's atom first); contacts within 1.17 times their covalent radii and 0.7 Å of both atoms' shortest: Ga–O 7.0 per nm² at 1.85–2.05 Å, N–Ti 2.3 per nm² at 2.06 Å, N–Sr 4.6 per nm² at 2.63–2.84 Å", "structure": {"cell_A": [[0.0, 5.518, 0.0], [-7.804, 0.0, 0.0], [0.0, 0.0, 51.2]], "symbols": "O Sr Ti O O O Sr Ti O O O Sr Ti O O O Sr Ti O O O Sr Ti O O O Sr Ti O O O Sr Ti O O O Sr Ti O O O Sr Ti O O O Sr Ti O O O Sr Ti O O O Sr Ti O O O Sr Ti O O O Sr Ti O O Ga N Ga N Ga N Ga N Ga N Ga N Ga N Ga N Ga N Ga N Ga N Ga N Ga N Ga N Ga N Ga N Ga N Ga N Ga N Ga N Ga N Ga N Ga N Ga N Ga N Ga N Ga N Ga N Ga N Ga N Ga N Ga N Ga N Ga N Ga N Ga N", "substrate_atoms": 70, "positions_from_the_learned_potential_A": [[-1.95, 4.44, 6.82], [-3.9, 0.07, 7.9], [-1.95, 3.03, 7.85], [-3.9, 2.6, 7.73], [-1.95, 1.2, 9.14], [-1.95, 3.96, 9.4], [-3.9, 2.79, 10.67], [-1.95, 0.07, 10.63], [-3.9, 5.5, 10.64], [-1.95, 4.14, 12.02], [-1.95, 1.38, 12.02], [-3.9, 0.0, 13.4], [-1.95, 2.76, 13.4], [-3.9, 2.76, 13.4], [-1.95, 1.38, 14.78], [-1.95, 4.14, 14.78], [-3.9, 2.76, 16.16], [-1.95, 0.0, 16.16], [-3.9, 0.0, 16.16], [-1.95, 4.14, 17.54], [-1.95, 1.38, 17.54], [-3.9, 0.0, 18.92], [-1.95, 2.76, 18.92], [-3.9, 2.76, 18.92], [-1.9, 1.34, 20.31], [-1.93, 4.07, 20.33], [-3.78, 2.75, 21.63], [-1.99, 0.05, 21.78], [-3.92, 0.01, 21.53], [-2.18, 4.08, 23.14], [-2.08, 1.28, 23.11], [-3.88, 0.05, 24.6], [-1.72, 3.21, 24.83], [-3.99, 2.6, 25.01], [-1.62, 4.9, 25.6], [-5.85, 4.44, 6.82], [-7.8, 0.07, 7.9], [-5.85, 3.03, 7.85], [-7.8, 2.6, 7.73], [-5.85, 1.2, 9.14], [-5.85, 3.96, 9.4], [-7.8, 2.79, 10.67], [-5.85, 0.07, 10.63], [-7.8, 5.5, 10.64], [-5.85, 4.14, 12.02], [-5.85, 1.38, 12.02], [0.0, 0.0, 13.4], [-5.85, 2.76, 13.4], [0.0, 2.76, 13.4], [-5.85, 1.38, 14.78], [-5.85, 4.14, 14.78], [0.0, 2.76, 16.16], [-5.85, 0.0, 16.16], [0.0, 0.0, 16.16], [-5.85, 4.14, 17.54], [-5.85, 1.38, 17.54], [0.0, 0.0, 18.92], [-5.85, 2.76, 18.92], [0.0, 2.76, 18.92], [-5.9, 1.45, 20.39], [-5.89, 4.21, 20.23], [-0.09, 2.81, 21.62], [-5.8, 0.02, 21.6], [-7.79, 5.45, 21.77], [-5.64, 3.92, 22.87], [-5.71, 1.21, 23.23], [-7.69, 0.21, 24.22], [-5.8, 2.87, 24.3], [-0.08, 2.7, 24.26], [-6.22, 4.2, 25.37], [-6.18, 1.98, 44.15], [-6.96, 3.62, 44.38], [-6.3, 4.57, 42.83], [-6.96, 0.87, 42.79], [-6.3, 1.81, 41.17], [-4.35, 1.8, 41.2], [-6.31, 4.56, 39.61], [-6.96, 0.88, 39.61], [-6.31, 1.8, 38.02], [-4.36, 1.8, 38.02], [-1.11, 0.88, 36.43], [-6.96, 0.88, 36.43], [-6.31, 1.8, 34.84], [-6.96, 3.64, 34.84], [-6.31, 4.56, 33.25], [-6.96, 0.88, 33.25], [-6.3, 1.8, 31.66], [-4.35, 1.81, 31.67], [-6.32, 4.57, 30.1], [-6.94, 0.89, 30.07], [-6.33, 1.83, 28.43], [-4.37, 1.84, 28.48], [-6.16, 4.75, 27.13], [-6.99, 0.92, 26.87], [-0.97, 3.81, 44.15], [-1.76, 5.46, 44.38], [-1.09, 0.89, 42.83], [-1.76, 2.71, 42.79], [-1.1, 3.65, 41.17], [-6.95, 3.64, 41.2], [-1.11, 0.88, 39.61], [-1.76, 2.72, 39.61], [-1.11, 3.64, 38.02], [-6.96, 3.64, 38.02], [-3.71, 2.72, 36.43], [-1.76, 2.72, 36.43], [-1.11, 3.64, 34.84], [-1.76, 5.48, 34.84], [-1.11, 0.88, 33.25], [-1.76, 2.72, 33.25], [-1.11, 3.62, 31.64], [-6.97, 3.63, 31.67], [-1.08, 0.85, 30.11], [-1.76, 2.68, 30.05], [-1.11, 3.56, 28.41], [-6.98, 3.65, 28.49], [-1.07, 0.75, 27.02], [-1.82, 2.51, 26.78], [-3.58, 0.14, 44.15], [-4.36, 1.78, 44.38], [-3.7, 2.73, 42.83], [-4.36, 4.55, 42.79], [-3.7, 5.49, 41.17], [-1.75, 5.48, 41.2], [-3.71, 2.72, 39.61], [-4.36, 4.56, 39.61], [-3.71, 5.48, 38.02], [-1.76, 5.48, 38.02], [-6.31, 4.56, 36.43], [-4.36, 4.56, 36.43], [-3.71, 5.48, 34.84], [-4.36, 1.8, 34.84], [-3.71, 2.72, 33.25], [-4.36, 4.56, 33.25], [-3.7, 5.49, 31.69], [-1.75, 5.46, 31.68], [-3.71, 2.75, 30.08], [-4.37, 4.58, 30.13], [-3.67, 0.02, 28.57], [-1.74, 5.4, 28.57], [-3.72, 2.88, 26.99], [-4.27, 4.67, 27.05]], "relaxed_positions_A": [[-1.95, 4.44, 6.82], [-3.9, 0.07, 7.9], [-1.95, 3.03, 7.85], [-3.9, 2.6, 7.73], [-1.95, 1.2, 9.14], [-1.95, 3.96, 9.4], [-3.9, 2.79, 10.67], [-1.95, 0.07, 10.63], [-3.9, 5.5, 10.64], [-1.95, 4.14, 12.02], [-1.95, 1.38, 12.02], [-3.9, 0.0, 13.4], [-1.95, 2.76, 13.4], [-3.9, 2.76, 13.4], [-1.95, 1.38, 14.78], [-1.95, 4.14, 14.78], [-3.9, 2.76, 16.16], [-1.95, 0.0, 16.16], [-3.9, 0.0, 16.16], [-1.95, 4.14, 17.54], [-1.95, 1.38, 17.54], [-3.9, 0.0, 18.92], [-1.95, 2.76, 18.92], [-3.9, 2.76, 18.92], [-1.91, 1.34, 20.3], [-1.93, 4.07, 20.32], [-3.78, 2.74, 21.64], [-1.99, 0.04, 21.78], [-3.92, 0.01, 21.52], [-2.18, 4.09, 23.13], [-2.07, 1.28, 23.1], [-3.89, 0.05, 24.59], [-1.73, 3.22, 24.84], [-4.01, 2.6, 25.01], [-1.62, 4.91, 25.59], [-5.85, 4.44, 6.82], [-7.8, 0.07, 7.9], [-5.85, 3.03, 7.85], [-7.8, 2.6, 7.73], [-5.85, 1.2, 9.14], [-5.85, 3.96, 9.4], [-7.8, 2.79, 10.67], [-5.85, 0.07, 10.63], [-7.8, 5.5, 10.64], [-5.85, 4.14, 12.02], [-5.85, 1.38, 12.02], [0.0, 0.0, 13.4], [-5.85, 2.76, 13.4], [0.0, 2.76, 13.4], [-5.85, 1.38, 14.78], [-5.85, 4.14, 14.78], [0.0, 2.76, 16.16], [-5.85, 0.0, 16.16], [0.0, 0.0, 16.16], [-5.85, 4.14, 17.54], [-5.85, 1.38, 17.54], [0.0, 0.0, 18.92], [-5.85, 2.76, 18.92], [0.0, 2.76, 18.92], [-5.9, 1.45, 20.37], [-5.89, 4.21, 20.22], [-0.09, 2.8, 21.63], [-5.8, 0.02, 21.61], [-7.79, 5.45, 21.76], [-5.64, 3.93, 22.87], [-5.72, 1.21, 23.21], [-7.7, 0.21, 24.21], [-5.82, 2.87, 24.3], [-0.08, 2.7, 24.26], [-6.22, 4.22, 25.36], [-6.17, 1.98, 44.15], [-6.96, 3.63, 44.38], [-6.29, 4.58, 42.83], [-6.96, 0.88, 42.79], [-6.3, 1.81, 41.18], [-4.34, 1.81, 41.2], [-6.3, 4.57, 39.61], [-6.95, 0.89, 39.61], [-6.3, 1.81, 38.02], [-4.35, 1.81, 38.02], [-1.1, 0.89, 36.43], [-6.95, 0.89, 36.43], [-6.3, 1.81, 34.84], [-6.95, 3.65, 34.84], [-6.3, 4.57, 33.25], [-6.95, 0.89, 33.25], [-6.3, 1.81, 31.66], [-4.35, 1.82, 31.66], [-6.31, 4.58, 30.1], [-6.94, 0.9, 30.07], [-6.33, 1.84, 28.43], [-4.37, 1.84, 28.48], [-6.15, 4.77, 27.12], [-6.98, 0.94, 26.86], [-0.97, 3.82, 44.15], [-1.75, 5.47, 44.38], [-1.09, 0.9, 42.83], [-1.75, 2.72, 42.79], [-1.09, 3.65, 41.18], [-6.95, 3.65, 41.2], [-1.1, 0.89, 39.61], [-1.75, 2.73, 39.61], [-1.1, 3.65, 38.02], [-6.95, 3.65, 38.02], [-3.7, 2.73, 36.43], [-1.75, 2.73, 36.43], [-1.1, 3.65, 34.84], [-1.75, 5.48, 34.84], [-1.1, 0.89, 33.25], [-1.75, 2.73, 33.25], [-1.11, 3.63, 31.65], [-6.96, 3.64, 31.67], [-1.07, 0.86, 30.11], [-1.75, 2.69, 30.04], [-1.1, 3.57, 28.41], [-6.97, 3.66, 28.48], [-1.06, 0.76, 27.02], [-1.81, 2.52, 26.77], [-3.57, 0.14, 44.15], [-4.35, 1.79, 44.38], [-3.69, 2.74, 42.83], [-4.35, 4.56, 42.79], [-3.69, 5.49, 41.18], [-1.74, 5.49, 41.2], [-3.7, 2.73, 39.61], [-4.35, 4.57, 39.61], [-3.7, 5.48, 38.02], [-1.75, 5.48, 38.02], [-6.3, 4.57, 36.43], [-4.35, 4.57, 36.43], [-3.7, 5.48, 34.84], [-4.35, 1.81, 34.84], [-3.7, 2.73, 33.25], [-4.35, 4.57, 33.25], [-3.7, 5.5, 31.69], [-1.75, 5.47, 31.68], [-3.71, 2.75, 30.08], [-4.36, 4.58, 30.13], [-3.66, 0.03, 28.57], [-1.73, 5.41, 28.56], [-3.71, 2.89, 26.99], [-4.26, 4.68, 27.04]], "largest_force_eV_per_A": 0.042}, "notes_on_the_results": {"warnings": ["SrTiO₃'s bare levels, and so the dipole, are those of its partly filled plane, and may be far from a real surface's. So may the line-up, where the crystals hardly bond."]}, "run_times": ["structure search with the learned potential PET-MAD and D3 (142 atoms): 458 s on 16 vCPUs (AMD EPYC).", "r²SCAN+rVV10 potentials and edges of a bulk crystal in our DFT code, 2 runs (2 to 5 atoms): 4 to 6 s each on 16 vCPUs (AMD EPYC).", "HSE06 band edges of a bulk crystal in our DFT code, 2 runs (2 to 5 atoms): 4 to 5 s each on 16 vCPUs (AMD EPYC, Intel Xeon).", "r²SCAN+rVV10 relaxation of a slab in our DFT code, 3 runs (70 to 142 atoms): 38 to 329 s each on 16 vCPUs (AMD EPYC).", "r²SCAN+rVV10 single point of a slab in our DFT code, 3 runs (70 to 142 atoms): 41 to 174 s each on 16 vCPUs (AMD EPYC, Intel Xeon)."]}